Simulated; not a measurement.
{"series": "Wet etching of Si(SiH₃)₃–H by HO₂⁻, as an oxidant", "what_changes": "the number of explicit waters", "about": "These values are gathered from the members' own records, and the series may have further members that aren't given here. A pair of members is compared in the methods that have both. The methods disagree on it if two put it in opposite orders, each by more than any stated margin, and it's otherwise too close to tell if one is within that margin. Signs are counted likewise. A percentage is null where the mean size is within the margin. Agreement between methods doesn't show that they're right.", "quantities": [{"quantity": "the free-energy barrier at 25 °C, in kJ/mol, as the largest rise from the separate reactants, their complex or an intermediate", "methods_and_checks": ["Each cluster is a free molecule, whose name gives the bond that breaks after a dash, or as atoms 1 and 2 of its SMILES, and one step's rate isn't a film's etch rate. The functionals' values are def2-TZVPD single points by PySCF 2.15.1, in SMD water unless another continuum is named, on B3LYP-D4's structures, which a learned potential proposed, and with B3LYP-D4's vibrations. Any CCSD(T) is Psi4 1.11's DLPNO, with MP2's correction to the basis limit and ωB97M-V's solvation. The separate reactants are the cluster alone, and the etchant with its waters, each at 1 mol/L but for water, which is pure. Every method's barrier is along the path whose top is the lowest found by ωB97M-V, though it may start from a minimum beside that path, and every method's highest free energy is on that same path, which needn't be the lowest by the other methods. These calculations missed their check against measurements. ωB97M-V's barriers are 13 kJ/mol (17%) off on average for molecules in water, and order 49 of 53 clearly different pairs rightly, but its differences are about as far off as the measured ones are large. Against films' etch rates it's 27 kJ/mol (30%) off for Si, Ge and their compounds, and 44 (54%) too low for metals' oxides. It orders only 24 of 35 clear pairs of films rightly, and wrongly makes nitride faster than silica in dilute HF, and Ge slower than Si in H₂O₂.", {"for": ["no further water molecules", "1 further water molecule"], "about": "The continuum alone hydrates a small ion too weakly, so with few waters the separate reactants lie too high, by tens of kJ/mol where there are none, and the levels above them are too low. The barrier can still be much higher, with so little water to carry a proton or hydrate the group that leaves."}, "In our oxidations by peroxides, ωB97M-V is on average 14 kJ/mol (about 12% of the barrier) above CCSD(T) at 100 highest saddles whose O–O is over 1.7 Å, by up to 49, but on average level with it at 292 shorter ones. So a barrier with a long O–O is probably too high, and its choice between two mechanisms with unlike O–O lengths is unreliable.", "The products' complex is the lowest oxidised form that was found, which may lie further steps beyond the last saddle."], "members": [{"member": "no further water molecules", "note": "Oxidation in several steps. Its record lists a doubt.", "ωB97M-V": 75.5, "PBE0-D3(BJ)": 52.8, "r²SCAN-D4": 23.8, "LC-ωPBE-D3(BJ)": 94.0, "CCSD(T)": 49.6, "ωB97M-V in C-PCM": 80.1}, {"member": "1 further water molecule", "note": "Oxidation in several steps.", "ωB97M-V": 85.7, "PBE0-D3(BJ)": 68.4, "r²SCAN-D4": 33.1, "LC-ωPBE-D3(BJ)": 112.8, "CCSD(T)": 69.6, "ωB97M-V in C-PCM": 74.1}, {"member": "2 further water molecules", "note": "Oxidation in several steps.", "ωB97M-V": 98.5, "PBE0-D3(BJ)": 81.4, "r²SCAN-D4": 45.8, "LC-ωPBE-D3(BJ)": 127.2, "CCSD(T)": 83.5, "ωB97M-V in C-PCM": 88.8}, {"member": "3 further water molecules", "note": "Oxidation in several steps.", "ωB97M-V": 104.4, "PBE0-D3(BJ)": 89.0, "r²SCAN-D4": 57.5, "LC-ωPBE-D3(BJ)": 131.0, "CCSD(T)": 91.8, "ωB97M-V in C-PCM": 97.8}, {"member": "4 further water molecules", "note": "Oxidation in several steps.", "ωB97M-V": 115.7, "PBE0-D3(BJ)": 96.4, "r²SCAN-D4": 65.7, "LC-ωPBE-D3(BJ)": 143.7, "ωB97M-V in C-PCM": 107.3}, {"member": "6 further water molecules", "note": "Oxidation in one step.", "ωB97M-V": 114.3, "PBE0-D3(BJ)": 95.2, "r²SCAN-D4": 62.5, "LC-ωPBE-D3(BJ)": 144.5, "ωB97M-V in C-PCM": 101.5}], "agreement": {"margin": 4.0, "all methods": {"on_each_member's_sign": {"agree": 6, "disagree": 0}, "on_each_pair's_order": {"agree": 11, "disagree": 1, "too_close_to_tell": 3}}, "PBE0-D3(BJ) against ωB97M-V": {"on_each_member's_sign": {"agree": 6, "disagree": 0}, "on_each_pair's_order": {"agree": 14, "disagree": 0, "too_close_to_tell": 1}, "mean_difference": -18.5, "mean_absolute_difference_as_percent_of_the_mean_size": 18.7, "mean_absolute_difference_in_changes_between_members_as_percent_of_their_mean_size": 15.3}, "r²SCAN-D4 against ωB97M-V": {"on_each_member's_sign": {"agree": 6, "disagree": 0}, "on_each_pair's_order": {"agree": 14, "disagree": 0, "too_close_to_tell": 1}, "mean_difference": -50.9, "mean_absolute_difference_as_percent_of_the_mean_size": 51.5, "mean_absolute_difference_in_changes_between_members_as_percent_of_their_mean_size": 12.6}, "LC-ωPBE-D3(BJ) against ωB97M-V": {"on_each_member's_sign": {"agree": 6, "disagree": 0}, "on_each_pair's_order": {"agree": 13, "disagree": 0, "too_close_to_tell": 2}, "mean_difference": 26.5, "mean_absolute_difference_as_percent_of_the_mean_size": 26.8, "mean_absolute_difference_in_changes_between_members_as_percent_of_their_mean_size": 22.4}, "ωB97M-V in C-PCM against ωB97M-V": {"on_each_member's_sign": {"agree": 6, "disagree": 0}, "on_each_pair's_order": {"agree": 12, "disagree": 1, "too_close_to_tell": 2}, "mean_difference": -7.42, "mean_absolute_difference_as_percent_of_the_mean_size": 9.0, "mean_absolute_difference_in_changes_between_members_as_percent_of_their_mean_size": 35.3}, "CCSD(T) against ωB97M-V": {"on_each_member's_sign": {"agree": 4, "disagree": 0}, "on_each_pair's_order": {"agree": 6, "disagree": 0}, "mean_difference": -17.4, "mean_absolute_difference_as_percent_of_the_mean_size": 19.1, "mean_absolute_difference_in_changes_between_members_as_percent_of_their_mean_size": 41.2}}}, {"quantity": "the path's highest free energy above the separate reactants at 25 °C, in kJ/mol", "methods_and_checks": ["Each cluster is a free molecule, whose name gives the bond that breaks after a dash, or as atoms 1 and 2 of its SMILES, and one step's rate isn't a film's etch rate. The functionals' values are def2-TZVPD single points by PySCF 2.15.1, in SMD water unless another continuum is named, on B3LYP-D4's structures, which a learned potential proposed, and with B3LYP-D4's vibrations. Any CCSD(T) is Psi4 1.11's DLPNO, with MP2's correction to the basis limit and ωB97M-V's solvation. The separate reactants are the cluster alone, and the etchant with its waters, each at 1 mol/L but for water, which is pure. Every method's barrier is along the path whose top is the lowest found by ωB97M-V, though it may start from a minimum beside that path, and every method's highest free energy is on that same path, which needn't be the lowest by the other methods. These calculations missed their check against measurements. ωB97M-V's barriers are 13 kJ/mol (17%) off on average for molecules in water, and order 49 of 53 clearly different pairs rightly, but its differences are about as far off as the measured ones are large. Against films' etch rates it's 27 kJ/mol (30%) off for Si, Ge and their compounds, and 44 (54%) too low for metals' oxides. It orders only 24 of 35 clear pairs of films rightly, and wrongly makes nitride faster than silica in dilute HF, and Ge slower than Si in H₂O₂.", {"for": ["no further water molecules", "1 further water molecule"], "about": "The continuum alone hydrates a small ion too weakly, so with few waters the separate reactants lie too high, by tens of kJ/mol where there are none, and the levels above them are too low. The barrier can still be much higher, with so little water to carry a proton or hydrate the group that leaves."}, "In our oxidations by peroxides, ωB97M-V is on average 14 kJ/mol (about 12% of the barrier) above CCSD(T) at 100 highest saddles whose O–O is over 1.7 Å, by up to 49, but on average level with it at 292 shorter ones. So a barrier with a long O–O is probably too high, and its choice between two mechanisms with unlike O–O lengths is unreliable.", "The products' complex is the lowest oxidised form that was found, which may lie further steps beyond the last saddle."], "members": [{"member": "no further water molecules", "ωB97M-V": 67.5, "PBE0-D3(BJ)": 45.3, "r²SCAN-D4": 23.3, "LC-ωPBE-D3(BJ)": 94.0, "CCSD(T)": 47.7, "ωB97M-V in C-PCM": 44.6}, {"member": "1 further water molecule", "ωB97M-V": 85.7, "PBE0-D3(BJ)": 68.4, "r²SCAN-D4": 33.1, "LC-ωPBE-D3(BJ)": 112.8, "CCSD(T)": 69.6, "ωB97M-V in C-PCM": 69.4}, {"member": "2 further water molecules", "ωB97M-V": 98.5, "PBE0-D3(BJ)": 81.4, "r²SCAN-D4": 45.8, "LC-ωPBE-D3(BJ)": 127.2, "CCSD(T)": 83.5, "ωB97M-V in C-PCM": 88.8}, {"member": "3 further water molecules", "ωB97M-V": 104.4, "PBE0-D3(BJ)": 89.0, "r²SCAN-D4": 57.5, "LC-ωPBE-D3(BJ)": 131.0, "CCSD(T)": 91.8, "ωB97M-V in C-PCM": 97.8}, {"member": "4 further water molecules", "ωB97M-V": 115.7, "PBE0-D3(BJ)": 96.4, "r²SCAN-D4": 65.7, "LC-ωPBE-D3(BJ)": 143.7, "ωB97M-V in C-PCM": 107.3}, {"member": "6 further water molecules", "ωB97M-V": 114.3, "PBE0-D3(BJ)": 95.2, "r²SCAN-D4": 62.5, "LC-ωPBE-D3(BJ)": 144.5, "ωB97M-V in C-PCM": 101.5}], "agreement": {"margin": 4.0, "all methods": {"on_each_member's_sign": {"agree": 6, "disagree": 0}, "on_each_pair's_order": {"agree": 12, "disagree": 0, "too_close_to_tell": 3}}, "PBE0-D3(BJ) against ωB97M-V": {"on_each_member's_sign": {"agree": 6, "disagree": 0}, "on_each_pair's_order": {"agree": 14, "disagree": 0, "too_close_to_tell": 1}, "mean_difference": -18.4, "mean_absolute_difference_as_percent_of_the_mean_size": 18.8, "mean_absolute_difference_in_changes_between_members_as_percent_of_their_mean_size": 12.7}, "r²SCAN-D4 against ωB97M-V": {"on_each_member's_sign": {"agree": 6, "disagree": 0}, "on_each_pair's_order": {"agree": 14, "disagree": 0, "too_close_to_tell": 1}, "mean_difference": -49.7, "mean_absolute_difference_as_percent_of_the_mean_size": 50.9, "mean_absolute_difference_in_changes_between_members_as_percent_of_their_mean_size": 18.5}, "LC-ωPBE-D3(BJ) against ωB97M-V": {"on_each_member's_sign": {"agree": 6, "disagree": 0}, "on_each_pair's_order": {"agree": 13, "disagree": 0, "too_close_to_tell": 2}, "mean_difference": 27.8, "mean_absolute_difference_as_percent_of_the_mean_size": 28.5, "mean_absolute_difference_in_changes_between_members_as_percent_of_their_mean_size": 7.7}, "ωB97M-V in C-PCM against ωB97M-V": {"on_each_member's_sign": {"agree": 6, "disagree": 0}, "on_each_pair's_order": {"agree": 13, "disagree": 0, "too_close_to_tell": 2}, "mean_difference": -12.8, "mean_absolute_difference_as_percent_of_the_mean_size": 13.1, "mean_absolute_difference_in_changes_between_members_as_percent_of_their_mean_size": 32.6}, "CCSD(T) against ωB97M-V": {"on_each_member's_sign": {"agree": 4, "disagree": 0}, "on_each_pair's_order": {"agree": 6, "disagree": 0}, "mean_difference": -15.9, "mean_absolute_difference_as_percent_of_the_mean_size": 17.8, "mean_absolute_difference_in_changes_between_members_as_percent_of_their_mean_size": 18.4}}}]}